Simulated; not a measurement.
{"material": "amorphous Ge₂₁Sb₁₅S₆₄", "family": "chalcogenide glasses", "design": {"Ge": 21, "As": 0, "Sb": 15, "Si": 0, "Ga": 0, "chalcogens": {"S": 100}}, "nominal_atomic_percent": {"Ge": 21, "Sb": 15, "S": 64.0}, "method": "One small cell of this glass, which a learned potential quenched from the melt. r²SCAN-D3 in the DFT code relaxed the atoms without spin, in a cell whose volume the potential had set, and HSE06 was run on the result. A gap lies between a cell's highest filled and lowest empty levels at Γ. The gap without tail states leaves about four orbitals per hundred atoms out of each band. The formation energy is from the elements' crystals, with no correction. The quench is many orders of magnitude faster than any real melt's, and the glass has no hydrogen or pores, so a deposited film may be denser or lighter. This composition may crystallise or unmix when it is really melted. In tests r²SCAN-D3 lowered the potential's resting cells by 20 to 75 meV/atom, so the potential's structures are approximate.", "check_against_measurements": "None of these values has been checked against measurements.", "atoms_in_the_cell": {"Ge": 17, "S": 51, "Sb": 12}, "shows_crystalline_order": false, "formation_energy_ev_per_atom": -0.274, "r2scan_gap_ev": 1.486, "r2scan_gap_without_tail_states_ev": 2.324, "hse06_gap_ev": 2.016, "hse06_gap_without_tail_states_ev": 2.924, "relaxation": {"converged": true, "steps": 9, "energy_change_ev": -1.348, "largest_force_left_ev_per_angstrom": 0.059}, "structure_from_the_learned_potential": {"cubic_cell_side_angstrom": 13.303, "positions_angstrom": {"Ge": [[7.031, 7.644, 12.496], [0.653, 0.98, 6.085], [7.678, 4.528, 6.727], [5.768, 2.316, 5.696], [11.187, 4.325, 0.691], [6.308, 4.14, 12.461], [7.033, 0.855, 0.067], [1.228, 7.373, 9.484], [8.442, 7.564, 5.119], [2.08, 12.534, 3.609], [0.268, 6.349, 6.236], [2.606, 9.967, 9.646], [7.699, 10.814, 0.466], [10.836, 5.386, 6.188], [2.615, 6.911, 3.673], [9.829, 9.619, 11.374], [12.944, 4.504, 11.088]], "S": [[9.576, 9.448, 5.51], [6.023, 9.384, 0.13], [6.214, 5.997, 0.428], [6.651, 12.491, 1.528], [1.059, 3.905, 12.688], [3.127, 7.946, 10.496], [5.893, 0.472, 11.51], [12.835, 6.752, 10.804], [3.955, 12.27, 4.805], [11.722, 7.151, 7.241], [11.894, 2.515, 1.795], [1.122, 12.276, 6.977], [11.955, 10.247, 11.762], [2.56, 0.966, 10.067], [2.291, 11.272, 11.424], [9.225, 1.099, 13.226], [2.231, 2.484, 6.658], [7.815, 3.949, 10.989], [0.683, 9.378, 8.648], [7.433, 6.767, 6.985], [7.005, 0.217, 5.918], [9.695, 8.931, 9.285], [11.854, 1.495, 6.555], [2.666, 12.354, 1.463], [9.337, 7.661, 12.537], [6.591, 7.417, 10.338], [10.286, 12.679, 3.997], [9.098, 4.409, 1.433], [0.569, 10.889, 3.677], [0.729, 7.747, 4.575], [0.96, 1.134, 3.873], [7.376, 3.704, 4.685], [6.117, 2.689, 0.946], [8.583, 0.749, 7.071], [4.309, 3.837, 11.478], [9.708, 4.068, 7.573], [6.114, 3.377, 7.776], [9.851, 6.038, 4.304], [13.065, 3.341, 9.205], [1.904, 6.105, 7.744], [4.166, 6.44, 5.199], [6.996, 7.876, 3.452], [13.179, 0.411, 12.563], [2.214, 5.145, 2.395], [4.145, 10.578, 8.154], [3.626, 8.643, 2.686], [8.455, 11.355, 11.733], [10.911, 4.005, 11.793], [12.175, 6.229, 1.268], [12.737, 4.434, 5.474], [9.358, 10.08, 1.761]], "Sb": [[10.618, 12.681, 6.431], [11.951, 11.872, 0.345], [2.208, 3.268, 9.014], [8.458, 11.012, 3.91], [5.05, 8.685, 4.715], [9.492, 2.107, 2.175], [1.098, 10.484, 1.318], [0.498, 12.662, 10.462], [3.841, 1.58, 12.33], [8.883, 6.644, 9.961], [3.512, 12.822, 7.207], [1.178, 6.163, 0.384]]}}, "structure_relaxed_by_dft": {"cubic_cell_side_angstrom": 13.303, "positions_angstrom": {"Ge": [[6.726, 7.952, 12.413], [0.75, 0.912, 6.036], [7.666, 4.348, 6.709], [5.903, 2.039, 5.69], [11.116, 4.635, 0.688], [6.15, 4.481, 12.336], [7.06, 1.086, 13.128], [1.251, 7.422, 9.481], [8.469, 7.43, 5.105], [2.203, 12.196, 3.624], [0.314, 6.315, 6.309], [2.653, 9.971, 9.641], [7.587, 11.043, 0.426], [10.907, 5.339, 6.323], [2.661, 6.477, 3.718], [9.802, 9.839, 11.35], [12.93, 4.491, 11.099]], "S": [[9.463, 9.395, 5.458], [5.824, 9.687, 0.149], [5.799, 6.309, 0.272], [6.654, 12.82, 1.417], [1.009, 3.907, 12.731], [3.119, 7.978, 10.561], [5.901, 0.663, 11.297], [12.936, 6.726, 10.808], [4.106, 11.787, 4.732], [11.812, 7.155, 7.294], [11.729, 2.805, 1.811], [1.284, 12.283, 7.0], [11.889, 10.294, 11.99], [2.676, 1.042, 10.015], [2.315, 11.282, 11.408], [9.203, 1.444, 12.987], [2.239, 2.515, 6.598], [7.778, 4.479, 10.961], [0.689, 9.416, 8.684], [7.364, 6.654, 6.921], [7.094, 13.222, 6.213], [9.835, 9.194, 9.311], [11.922, 1.371, 6.401], [2.78, 12.009, 1.483], [9.061, 7.842, 12.467], [6.469, 7.878, 10.229], [10.029, 12.596, 4.135], [9.009, 4.801, 1.336], [0.558, 10.721, 3.75], [0.99, 7.622, 4.692], [1.331, 0.932, 3.872], [7.52, 3.497, 4.71], [6.006, 2.876, 0.733], [8.648, 0.045, 7.551], [4.225, 4.002, 11.29], [9.701, 4.087, 7.678], [6.152, 3.198, 7.766], [9.954, 5.941, 4.418], [13.06, 3.233, 9.287], [1.993, 6.124, 7.812], [4.183, 5.762, 5.147], [7.021, 7.637, 3.452], [0.043, 0.504, 12.633], [2.043, 4.815, 2.416], [4.279, 10.483, 8.238], [3.696, 8.211, 2.778], [8.364, 11.497, 11.694], [10.871, 4.255, 11.785], [12.209, 6.498, 1.165], [12.794, 4.364, 5.651], [9.175, 10.19, 1.704]], "Sb": [[10.733, 12.468, 6.467], [12.002, 12.033, 0.456], [2.187, 3.335, 8.889], [8.232, 10.935, 3.951], [5.048, 8.066, 4.862], [9.304, 2.442, 2.004], [0.97, 10.355, 1.333], [0.667, 12.869, 10.506], [3.895, 1.774, 12.249], [8.71, 6.854, 10.038], [3.786, 12.632, 7.039], [1.246, 6.118, 0.478]]}}, "run_times": ["a learned potential's quench at 0.5 K/ps in LAMMPS, 4 melts to a run, 4 runs (400 atoms): 5,657 to 7,859 s each on 4 vCPUs (AMD EPYC).", "a learned potential's quench of 6 small cells in LAMMPS (80 atoms): 270 s on 4 vCPUs (AMD EPYC).", "r²SCAN-D3 relaxation, 6 runs (80 to 81 atoms): 105 to 538 s each on 16 vCPUs (Intel Xeon).", "r²SCAN-D3 single point, 6 runs (80 to 81 atoms): 6 to 13 s each on 16 vCPUs (AMD EPYC, Intel Xeon).", "HSE06 single point, 6 runs (80 to 81 atoms): 17 to 56 s each on 16 vCPUs (AMD EPYC, Intel Xeon)."]}